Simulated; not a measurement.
{"series": "Solutes and the host's own atoms diffusing along the Σ5 (210)[001] symmetric tilt boundary of Mo (bcc)", "what_changes": "the moving element", "about": "These values are gathered from the members' own records, and the series may have further members that aren't given here. A pair of members is compared in the methods that have both. The methods disagree on it if two put it in opposite orders, each by more than any stated margin, and it's otherwise too close to tell if one is within that margin. Signs are counted likewise. A percentage is null where the mean size is within the margin. Agreement between methods doesn't show that they're right.", "quantities": [{"quantity": "activation energy in the easiest direction, in eV"}, {"quantity": "segregation energy of the lowest state, in eV (negative where it's bound)", "methods_and_checks": [{"for": ["H", "Li", "Be", "B", "C", "N", "O", "F", "Na", "Mg", "Al", "Si", "P", "S", "Cl", "Ar", "Ca", "Sc", "Ti", "V", "Ni", "Cu", "Zn", "Ga", "Ge", "As", "Se", "Br", "Y", "Zr", "Nb", "Ru", "Rh", "Pd", "Ag", "In", "Sn", "Sb", "Hf", "Ta", "W", "Re", "Ir", "Pt", "Au", "Bi"], "about": "r²SCAN forms and saddles in the DFT code, from a learned potential's search, with the other methods as single points on those structures, scaled to their own lattices. They're at 0 K, with one defect in a small periodic cell. Each activation energy counts from the lowest state in its own cell, so a boundary that binds the mover can have a higher one than the crystal and still carry more. H, B, C, N and O were made to travel only as interstitials. This sort missed its lab check, of activation energies in metals. Differences between guests in one metal were off by 0.41 eV, or 148% of their measured size. Differences between metals' self-diffusion were off by 0.50 eV, or 54% of their measured size. Most guests' measurements are of the triple product, which includes segregation, and were compared with the route's top over the guest in the perfect crystal. The median of three of our higher-energy boundaries stood for a polycrystal. Each was taken in its easiest direction, though a real polycrystal needs the harder ones too."}, {"for": ["Cr", "Mn", "Fe"], "about": "r²SCAN forms and saddles in the DFT code, from a learned potential's search, with the other methods as single points on those structures, scaled to their own lattices. They're at 0 K, with one defect in a small periodic cell. Each activation energy counts from the lowest state in its own cell, so a boundary that binds the mover can have a higher one than the crystal and still carry more. H, B, C, N and O were made to travel only as interstitials. This sort missed its lab check, of activation energies in metals. Differences between guests in one metal were off by 0.41 eV, or 148% of their measured size. Differences between metals' self-diffusion were off by 0.50 eV, or 54% of their measured size. Most guests' measurements are of the triple product, which includes segregation, and were compared with the route's top over the guest in the perfect crystal. The median of three of our higher-energy boundaries stood for a polycrystal. Each was taken in its easiest direction, though a real polycrystal needs the harder ones too."}], "agreement": {"margin": 0.05, "PBEsol against r²SCAN": {"on_each_pair's_order": {"agree": 1065, "disagree": 38, "too_close_to_tell": 73}, "mean_difference": 0.0712, "mean_absolute_difference_as_percent_of_the_mean_size": 10.5}, "RPBE against r²SCAN": {"on_each_pair's_order": {"agree": 1095, "disagree": 14, "too_close_to_tell": 67}, "mean_difference": 0.0816, "mean_absolute_difference_as_percent_of_the_mean_size": 9.2}}}, {"quantity": "activation energy in the easiest direction less the perfect crystal's, in eV"}, {"quantity": "activation energy of that mover's dilute flux in the easiest direction less the perfect crystal's, in eV (with the segregation energy counted)"}]}